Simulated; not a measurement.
{"formula": "CuMnRhSe4", "space_group": "Imma", "property": "magnetocrystalline anisotropy and orbital moments", "method": {"name": "r²SCAN with spin–orbit coupling, in the projected form, by second variation, summed by tetrahedra, without the spins' canting", "program": "dft", "known_error": "On 20 ferromagnetic metals in our tests, given their measured structures and orders, it had the measured easy direction for 16 and the anisotropy constant within a factor of two for 10, but another order can reverse its sign. r²SCAN has no unique form for spins that can tilt. On 60 random magnets with small cells, in the DFT code but with smearing, older PAW data and coarser k-meshes, the spin–orbit part in its multicollinear form, which we trust less, differed from the projected form's by a median of 21%, and had the other sign for 6."}, "notes": ["The anisotropy field is 2K/M, the magnetic hardness is √(K/μ₀M²), and the bound on the energy product is for a coercivity as large as that field.", "The anisotropy is for 0 K, and includes the dipolar energy. We haven't tested the orbital moments against measurements.", "An element's sites are numbered as they come in the structure.", "The remaining notes are on the crystal's structure and ground state.", "Without a U, r²SCAN can turn an insulating sulfide or selenide with moments into a metal, as r²SCAN did GaV₄S₈ in our tests, though most such metals had no gap in HSE06 either.", "r²SCAN can give a metal moments that are too large, or that the real one lacks, and can choose the wrong order."], "values": {"anisotropy_constant_MJ_per_m3": 0.22, "anisotropy_energy_meV_per_magnetic_atom": 0.19, "easy_axis": "a", "hard_axis": "b", "direction_is_clear_of_the_k_point_error": true, "anisotropy_field_T": 2.1, "magnetic_hardness_parameter": 2.03, "bound_on_the_energy_product_kJ_per_m3": 13, "spin_magnetisation_T": 0.26, "orbital_moments_μB": {"spins along a": {"Cu": 0.001, "Mn": 0.019, "Rh": 0.012, "Se1": 0.01, "Se2": 0.012}, "spins along c": {"Cu": 0.004, "Mn": 0.026, "Rh": 0.007, "Se1": 0.016, "Se2": 0.004}}}, "structure": {"cell": {"a": 7.259, "b": 7.408, "c": 10.306}, "sites": [["Cu", "4e", 0, 0.25, 0.6266], ["Mn", "4c", 0.25, 0.25, 0.25], ["Rh", "4a", 0, 0, 0], ["Se", "8h", 0, 0.015, 0.2422], ["Se", "8i", 0.2305, 0.25, 0.0068]], "relaxed_in": "r²SCAN", "starting_structure": "a guess, made by putting other elements into another crystal's structure, and relaxing or resizing it with learned potentials"}, "ground_state": {"method": "r²SCAN", "program": "dft", "energy_above_hull_meV_per_atom": 0, "magnetic_order": "ferromagnetic"}, "notes_on_the_results": {"notes": ["Spin–orbit coupling is added to the collinear state by second variation. In r²SCAN the spin moments within atomic spheres are Cu −0.11, Mn 3.50, Rh −0.04, Se1 −0.10, Se2 −0.07 μB.", "The easiest direction is a. Spins along c cost 0.187 meV per magnetic atom more, and along b, the hardest, 0.273. The barrier between the first two is K = 0.217 MJ/m³, to within about 0.072 from the k-points and how they are summed.", "In meV per magnetic atom, the energy along c less that along a is made of +0.092 from spin–orbit coupling in second variation with smearing, +0.060 from removing the smearing and +0.035 from the dipolar fields between the atoms (without a sample's shape). Half the change in each element's spin–orbit energy is Cu −0.030, Mn +0.056, Rh +0.005, Se +0.034. That splits what two elements cause together equally between them, and would add up to the first part if second order were exact. The shares leave out what removing the smearing adds, so they are at best a rough guide to which element causes the anisotropy.", "Orbital moments are means over a site's atoms, projected on orthogonalised (Löwdin) atomic orbitals, in second variation, and positive where parallel to the atom's spin.", "The dipolar part is summed over the spin density of the run without spin–orbit coupling. It leaves out each atom's field on itself, taking an atom to be all the points that lie nearest to it.", "In its projected form, r²SCAN sees the spin density only along the direction that is being tested, so a tilt of the spins away from that direction has no exchange field. Symmetry lets the spins cant when they lie along some of these directions. The projected form leaves out the energy of that canting, which can exceed the whole anisotropy, and reverse its sign.", "The finest k-mesh has 3,375 points. The directions' energies are summed on it by tetrahedra, which have no smearing but converge more slowly with the k-mesh. The density, the spin and orbital moments and the elements' shares have a Gaussian smearing of 0.1 eV. The PAW data and the cutoff, of 528 eV, are the defaults of the DFT code."]}, "run_times": {"this_property": ["r²SCAN single point (14 atoms, 5×5×5 k-mesh, spin-polarised): 22 s on 8 vCPUs (Intel Xeon).", "NumPy and SciPy, dipolar sum over the spin density: 6 s on 8 vCPUs (Intel Xeon).", "r²SCAN single point with force-theorem magnetic anisotropy, continued from the converged state, 2 runs (14 atoms, 5×5×5 k-mesh, spin-polarised): 3.3 min (10×10×10 k-mesh for the non-self-consistent bands) and 8.4 min (15×15×15 k-mesh for the non-self-consistent bands) on 8 vCPUs (Intel Xeon).", "Together these used 97 vCPU-minutes."]}}